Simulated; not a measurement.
{"property": "nucleation of a metal on a surface: a small cluster, flat against heaped", "metal": "Nb", "atoms": 2, "substrate": "monolayer 1T-PtSe₂", "series": ["Nb clusters on monolayer 1T-PtSe₂, by the number of atoms", "Clusters of 2 atoms on monolayer 1T-PtSe₂, by the metal", "Clusters of 2 Nb atoms, by the substrate"], "slab": "It's one free-standing layer. Its cell has 48 atoms.", "method": "Plane-wave PAW DFT, with a dipole correction, a 2×2 k-mesh and 0.03 eV of Gaussian smearing, from which the energies are extrapolated to none. r²SCAN+rVV10 (cutoff 570 eV) chose the structures. PBEsol (420 eV) and rev-vdW-DF2 (420 eV) relaxed those again wherever they give a value, with no wider search. Each of these has its own lattice constant. HSE06+D3(BJ) (420 eV) gives single points on r²SCAN+rVV10's structures. In the DFT code each final energy had a search for lower electronic states with collinear spins, which doesn't try every magnetic order. There is no spin–orbit, zero-point or thermal term, and no vibrations were calculated. The free atom is in each method's lowest state, which needn't be the real atom's.", "search": "The learned potentials PET-MAD-S v1.6.0 and PET-OMat-S v1.0.0 (with D3) and a third one relaxed 350 random, grown and altered starts, and any that split or came within 4.3 Å of its periodic image was dropped. r²SCAN+rVV10 at 450 eV on a 1×1 k-mesh shifted off Γ began to relax 13 of their low structures, and went on with 7, of which 4 had the full settings. A potential also chose some of the relaxations' steps, but every structure here ends on DFT's own forces (at most 0.06 eV/Å, or 0.08 in the other relaxed methods).", "definitions": "A cluster is heaped if an atom sits on top of others, or stands over 1.2 Å above one and clearly further from the slab, so an upright one counts. Any other is called flat, and can be tilted, puckered or even three-dimensional. Either may be a saddle. One under which a bond of the slab has parted counts apart, as reacted. Reactions, alloying and defects weren't searched for. But for their difference, the energies are of the lower of flat and heaped, and a positive binding is a gain.", "known_errors": "This method missed our own marks against measurements. In r²SCAN+rVV10, dimers' binding on metals had a median error of 47% (0.09 eV; always guessing the measured median gives 34%), too strong in 6 of 14, with the right sign in 10 of 11 changes over 0.1 eV. Lone atoms' binding, nearly all on metals, had a median error of 26% (0.53 eV; always guessing the measured median gives 15%), too strong in 21 of 26, with the right sign in 48 of 62 changes over 0.1 eV. Whether the flat cluster of six is the lower gave the observed wetting in 50 of 59 pairs, and wrongly said 'wets' in 9 and 'does not wet' in 0, while guessing that metals alone are wetted gets 50. No nitride, silica or passivated face was among these. A search of twice the effort from another seed, on 25 random pairs of this sort, ended over 0.1 eV lower for 8 of 129 structures and as much higher for 1 (by at most 1.2 eV, or 11% of that one's binding against free atoms). It found 6 forms that the first hadn't, and missed 3. With a denser mesh (and a metal one layer thicker) or a wider sheet, the binding per atom of 12 clusters of four against free atoms moved by at most 0.09 eV (2%). Heaped less flat moved by at most 0.11 eV (10% of its mean size), but for one case whose new search missed the lowest heap, by 2.0 eV.", "doubts": ["Some of these results are doubtful; see the notes after them."], "note": "Its flat form's atoms differ in height by 0.9 Å, so that form isn't a level layer.", "forms_not_found": {"heaped": "Of the heaped structures that r²SCAN+rVV10 followed, 4 became flat and 1 reacted with the surface."}, "structures_in_r²SCAN+rVV10": {"surface_cell_ang": [[14.74, 0.0], [7.37, 12.76]], "flat": {"shape": "a line", "raised_atoms": 0, "distances_between_neighbours_ang": [2.15], "each_atom's_nearest_in_the_slab_ang": ["Se 2.51", "Se 2.60, Se 2.60, Se 2.85, Pt 2.95"], "heights_over_the_clean_slab's_highest_atom_but_H_ang": [2.51, 1.63], "largest_move_of_a_slab_atom_but_H_ang": 0.09, "bader_charge_e": 1.08, "atoms'_Hirshfeld_moments_muB": [1.5, -0.1], "moment_of_the_cell_muB": 1.5, "work_function_eV": 3.98, "binding_within_the_cluster_lifted_off_and_frozen_eV": 3.51, "binding_of_that_frozen_cluster_to_the_slab_eV": 3.36, "distance_to_its_periodic_image_ang": 13.1, "atoms_from_its_middle_ang": ["Nb -0.85 0.49 0.44", "Nb 0.85 -0.49 -0.44"], "nearest_slab_atoms_ang": ["Se -1.19 0.69 -2.03", "Se 0.62 -2.55 -2.01", "Se 2.52 0.74 -2.01", "Pt 0.68 -0.39 -3.39"]}, "reacted": {"shape": "a line", "distances_between_neighbours_ang": [2.73], "each_atom's_nearest_in_the_slab_ang": ["Se 2.47, Se 2.48, Se 2.53, Pt 2.68, Se 2.81", "Se 2.43, Pt 2.47, Pt 2.47, Pt 2.58"], "heights_over_the_clean_slab's_highest_atom_but_H_ang": [-0.32, -1.02], "slab_bonds_parted": {"Pt–Se": 5}, "largest_move_of_a_slab_atom_but_H_ang": 1.61, "bader_charge_e": 2.99, "atoms'_Hirshfeld_moments_muB": [0.0, 0.0], "moment_of_the_cell_muB": 0.0, "highest_filled_and_lowest_empty_level_on_the_mesh_from_the_vacuum_eV": [-5.41, -4.72], "distance_to_its_periodic_image_ang": 12.5, "atoms_from_its_middle_ang": ["Nb 1.14 -0.66 0.35", "Nb -1.14 0.66 -0.35"], "nearest_slab_atoms_ang": ["Se -0.54 0.32 1.98", "Pt -3.34 -0.35 -0.85", "Pt -1.37 3.06 -0.85", "Se 0.48 -2.91 1.13", "Se 2.76 1.04 1.12", "Pt 0.42 -0.24 -2.20", "Se 2.51 -1.45 -1.98", "Se -1.63 -1.58 -2.22", "Se 0.55 2.20 -2.22", "Se -3.23 1.87 -2.13", "Pt 2.31 -3.50 -0.50", "Pt 4.19 -0.25 -0.50"]}}, "states_in_HSE06+D3(BJ)": {"flat": {"moment_of_the_cell_muB": 1.5, "work_function_eV": 3.87}, "clean slab": {"band_edges_from_the_vacuum_on_a_3x3_mesh_through_Gamma_eV": [-6.08, -4.12]}}, "lone_adatom": {"binding_against_the_free_atom_eV": {"r²SCAN+rVV10": 5.96, "PBEsol": 6.67, "rev-vdW-DF2": 6.54, "HSE06+D3(BJ)": 6.19}, "in_r²SCAN+rVV10": {"each_atom's_nearest_in_the_slab_ang": ["Pt 2.45, Se 2.48, Se 2.52, Se 2.60, Se 2.62"], "heights_over_the_clean_slab's_highest_atom_but_H_ang": [-0.94], "slab_bonds_parted": {"Pt–Se": 3}, "largest_move_of_a_slab_atom_but_H_ang": 1.97, "bader_charge_e": 1.67, "atoms'_Hirshfeld_moments_muB": [0.7], "moment_of_the_cell_muB": 1.0, "highest_filled_and_lowest_empty_level_on_the_mesh_from_the_vacuum_eV": [-5.0, -4.76]}}, "free_atom's_unpaired_electrons": {"r²SCAN+rVV10": 5.0, "PBEsol": 5.0, "rev-vdW-DF2": 5.0, "HSE06+D3(BJ)": 5.0}, "bulk_metal_cohesive_energy_eV": {"r²SCAN+rVV10": 6.76, "PBEsol": 7.7, "rev-vdW-DF2": 7.34}, "clean_slab_in_r²SCAN+rVV10": {"band_edges_from_the_vacuum_on_a_3x3_mesh_through_Gamma_eV": [-5.95, -4.36]}, "notes_on_the_results": {"doubts": ["The lone adatom lies 0.9 Å below the slab's highest atom but H, and so in the surface or a hollow of it.", "The lone adatom has reacted with the surface and this cluster hasn't, so its bindings against lone adatoms include the cost of undoing that, and don't say how atoms bind when they meet on the intact surface.", "With 2 Nb, a flat structure that was about 0.6 eV lower on the rough settings didn't keep that form as it was relaxed further. So the flat one that is left lies high, and the energies that would rest on it are left out.", "No structure on an intact surface was found with 1 Nb, so the energies use the reacted one, and include its reaction.", "With 2 Nb a reacted structure lies lower in r²SCAN+rVV10, so the intact ones that the energies use are only metastable.", "The program questioned the state or energy of the flat cluster in r²SCAN+rVV10 (reoriented_spins), the free atom in PBEsol (fractionally_occupied_shell) and the free atom in rev-vdW-DF2 (fractionally_occupied_shell)."]}, "run_times": ["relaxations with a learned potential, and not DFT, 3 runs (49 to 50 atoms): 3 to 7 s each on one shared H100.", "search for a cluster's structures on the learned potential PET-MAD-S v1.6.0, 2 runs (49 to 50 atoms): 85 to 154 s each on 8 vCPUs (AMD EPYC, Intel Xeon).", "search for a cluster's structures on the learned potential PET-OMat-S v1.0.0, 2 runs (49 to 50 atoms): 104 to 223 s each on 8 vCPUs (AMD EPYC, Intel Xeon).", "r²SCAN+rVV10 points of a first look at a cluster, in the DFT code, 7 runs (49 to 50 atoms): 14 to 17 s each on one H100.", "r²SCAN+rVV10 points of a first look at a cluster (first steps chosen on PET-MAD-S v1.6.0, corrected to them), in the DFT code, 6 runs (49 to 50 atoms): 20 to 30 s each on one H100.", "r²SCAN+rVV10 points of a first look at a cluster (first steps chosen on PET-OMat-S v1.0.0, corrected to them), in the DFT code, 7 runs (49 to 50 atoms): 19 to 29 s each on one H100.", "r²SCAN+rVV10 points that relax a cluster (first steps chosen on PET-MAD-S v1.6.0, corrected to them), in the DFT code, 4 runs (49 to 50 atoms): 19 to 79 s each on one H100.", "r²SCAN+rVV10 points that relax a cluster (first steps chosen on PET-OMat-S v1.0.0, corrected to them), in the DFT code, 4 runs (49 to 50 atoms): 14 to 73 s each on one H100.", "r²SCAN+rVV10 points that relax a cluster, in the DFT code, 3 runs (49 to 50 atoms): 17 to 46 s each on one H100.", "r²SCAN+rVV10 points that relax a cluster, with the search for lower states (first steps chosen on PET-OMat-S v1.0.0, corrected to them), in the DFT code, 3 runs (49 to 50 atoms): 34 to 94 s each on one H100.", "r²SCAN+rVV10 points that relax a cluster, with the search for lower states (first steps chosen on PET-MAD-S v1.6.0, corrected to them), in the DFT code, 2 runs (50 atoms): 43 to 112 s each on one H100.", "r²SCAN+rVV10 points that relax a cluster, with the search for lower states, in the DFT code (50 atoms): 37 s on one H100.", "PBEsol points that relax a cluster, with the search for lower states (first steps chosen on PET-MAD-S v1.6.0, corrected to them), in the DFT code (50 atoms): 33 s on one H100.", "rev-vdW-DF2 points that relax a cluster, with the search for lower states (first steps chosen on PET-MAD-S v1.6.0, corrected to them), in the DFT code (50 atoms): 32 s on one H100.", "HSE06+D3(BJ) single point of a cluster on its slab, with the search for lower states, in the DFT code, 2 runs (49 to 50 atoms): 38 to 57 s each on one H100.", "r²SCAN+rVV10 single points of a cluster lifted off its slab, with the search for lower states, in the DFT code (2 atoms): 13 s on one H100.", "r²SCAN+rVV10 scan of a sheet's lattice constant in the DFT code (3 atoms): 21 s on 8 vCPUs (AMD EPYC).", "r²SCAN+rVV10 relaxation of a clean slab (48 atoms): 205 s on 16 vCPUs (AMD EPYC).", "test of whether clusters break a slab's bonds, on the learned potential PET-MAD-S v1.6.0 (52 atoms): 50 s on 4 vCPUs (Intel Xeon).", "test of whether clusters break a slab's bonds, on the learned potential PET-OMat-S v1.0.0 (52 atoms): 78 s on 4 vCPUs (Intel Xeon).", "drawing of a cluster's random starts, 14 runs (49 to 54 atoms): 2 to 4 s each on 4 vCPUs (Intel Xeon).", "PBEsol scan of a sheet's lattice constant in the DFT code (3 atoms): 13 s on 8 vCPUs (AMD EPYC).", "PBEsol relaxation of a clean slab, 2 runs (48 atoms): 14 to 170 s each on 16 vCPUs (AMD EPYC, Intel Xeon).", "PBEsol points that relax a cluster, with the search for lower states (first steps chosen on PET-OMat-S v1.0.0, corrected to them), in the DFT code (49 atoms): 46 s on one H100.", "rev-vdW-DF2 scan of a sheet's lattice constant in the DFT code (3 atoms): 20 s on 8 vCPUs (AMD EPYC).", "rev-vdW-DF2 relaxation of a clean slab, 2 runs (48 atoms): 17 to 191 s each on 16 vCPUs (AMD EPYC, Intel Xeon).", "rev-vdW-DF2 points that relax a cluster, with the search for lower states (first steps chosen on PET-OMat-S v1.0.0, corrected to them), in the DFT code (49 atoms): 35 s on one H100.", "r²SCAN+rVV10 single point of a clean slab, with the search for lower states, in the DFT code (48 atoms): 186 s on 16 vCPUs (AMD EPYC).", "r²SCAN+rVV10 states of a free atom in the DFT code (1 atoms): 95 s on 8 vCPUs (AMD EPYC).", "r²SCAN+rVV10 relaxation of a bulk metal in the DFT code (1 atoms): 14 s on 8 vCPUs (AMD EPYC).", "r²SCAN+rVV10 single point of a clean slab, for its band edges, in the DFT code (48 atoms): 9 s on one H200.", "PBEsol single point of a clean slab, with the search for lower states, in the DFT code (48 atoms): 60 s on 16 vCPUs (AMD EPYC).", "PBEsol states of a free atom in the DFT code (1 atoms): 28 s on 8 vCPUs (AMD EPYC).", "PBEsol relaxation of a bulk metal in the DFT code (1 atoms): 8 s on 8 vCPUs (AMD EPYC).", "rev-vdW-DF2 single point of a clean slab, with the search for lower states, in the DFT code (48 atoms): 66 s on 16 vCPUs (AMD EPYC).", "rev-vdW-DF2 states of a free atom in the DFT code (1 atoms): 267 s on 8 vCPUs (AMD EPYC).", "rev-vdW-DF2 relaxation of a bulk metal in the DFT code (1 atoms): 9 s on 8 vCPUs (AMD EPYC).", "HSE06+D3(BJ) single point of a clean slab, with the search for lower states, in the DFT code (48 atoms): 43 s on one H200.", "HSE06+D3(BJ) states of a free atom in the DFT code (1 atoms): 329 s on 8 vCPUs (AMD EPYC 9755).", "HSE06+D3(BJ) single point of a clean slab, for its band edges, in the DFT code (48 atoms): 16 s on one H200."]}